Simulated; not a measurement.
{"formula": "Ga2P3O9F3", "space_group": "P6_3/m", "property": "effective masses", "method": {"name": "r²SCAN without spin–orbit coupling or phonons, as the bare bands' conductivity masses, averaged over each edge's carriers at 300 K", "program": "The DFT code and BoltzTraP2 26.3.1", "known_error": "We have no test on bands as narrow as its holes', whose masses depend strongly on the functional, and whose real carriers often hop as small polarons, while in our tests the electrons' masses of 12 semiconductors were 8% off HSE06's."}, "notes": ["A carrier's mass is the harmonic mean over directions.", "The distance to the next band is the least at one k-point, among the states within 0.1 eV of the edge.", "A density-of-states mass gives the effective density of states at 300 K, and can lie under the conductivity mass where a band isn't parabolic.", "The remaining notes are on the crystal's structure and ground state.", "The gap in r²SCAN is typically 20 to 30% too narrow, by our tests."], "values": {"electron_mass_mₑ": 0.56, "electron_masses_by_direction_mₑ": {"in the ab plane": 0.59, "along c": 0.51}, "electron_density_of_states_mass_mₑ": 0.56, "effective_density_of_conduction_states_at_300_K_per_cm3": 1e+19, "conduction_bottom_at": "Γ", "distance_to_the_next_conduction_band_eV": 1.2, "hole_mass_mₑ": 25, "hole_masses_by_direction_mₑ": {"in the ab plane": 46, "along c": 13}, "hole_density_of_states_mass_mₑ": 20, "effective_density_of_valence_states_at_300_K_per_cm3": 2.3e+21, "valence_top_at": "K", "distance_to_the_next_valence_band_eV": 0.0}, "structure": {"cell": {"a": 8.246, "c": 7.247}, "sites": [["Ga", "4f", "1/3", "2/3", 0.0495], ["P", "6h", 0.3742, 0.0435, 0.25], ["O", "6h", 0.1381, 0.5226, 0.25], ["O", "12i", 0.1533, 0.7039, 0.5744], ["F", "6h", 0.0253, 0.1893, 0.25]], "relaxed_in": "r²SCAN", "starting_structure": "a guess, made by putting other elements into another crystal's structure, and relaxing or resizing it with learned potentials"}, "ground_state": {"method": "r²SCAN", "program": "dft", "energy_above_hull_meV_per_atom": 0, "magnetic_order": "none"}, "run_times": {"this_property": ["r²SCAN single point with band energies, 5 runs (34 atoms, 36 k-points): from 10 s (bands at 20 k-points) to 35 s (bands at 320 k-points) on 16 vCPUs (AMD EPYC), summing to 2.0 min.", "BoltzTraP2, band interpolation and Boltzmann transport (34 atoms, 9 bands, 122 irreducible k-points): 4 s on 4 vCPUs (AMD EPYC).", "Together these used 32 vCPU-minutes."]}}